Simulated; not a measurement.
{"material": "C2/m TaSb₂(001) on P2₁/m PbTi₃O₇(100)", "family": "metals on semiconductors and insulators", "design": {"substrate": "PbTi3O7", "film": "TaSb2", "fit": 1}, "method": "One abrupt interface between two stoichiometric slabs in vacuum, at 0 K, with the film strained to the substrate. Indices are on the axes of each space group's standard setting. Each crystal was relaxed beforehand in r²SCAN+rVV10 in VASP. The learned potential PET-MAD ranked its faces and endings, and with D3 chose the arrangement, and but for magnetic metals and some other magnets set the film's thinning and inner displacements and each slab's far face, which DFT holds as they are. r²SCAN+rVV10 in our DFT code (PAW, 480 eV, dipole correction) relaxed up to 6 Å on each side of the interface, and the same atoms of each slab alone, for up to three pairs of endings. The values are those of the pair with the highest work of separation less the cost of its two cuts, which is the potential's less what the bare slabs gain in DFT. Band edges are those of the unstrained bulk crystals in HSE06, plus any spin–orbit shift from r²SCAN in VASP, lined up by the atoms' potentials in each slab's middle, and followed to the interface along any field there.", "check_against_measurements": {"summary": "The barriers were compared with published measurements on 249 pairs, whatever face was measured and with a pair's two barriers related by its measured gap, and were 0.45 eV off for electrons and 0.53 for holes (root mean square), with the largest misses on wide gaps. Their differences between two substrates under one metal beat predicting none, though for electrons only narrowly without the gaps of over 5 eV, but those between two metals on one substrate didn't: they were 0.44 eV off against 0.38, though 70% of those measured at 0.2 eV or more had the right sign. The works were compared with those of 62 pairs, mostly from liquid drops on ceramics or glass and then raised by 28% (the median by which the solid metals' calculated surface energies exceed their liquids' measured surface tensions), and were 0.76 J/m² too high on average, most of all on nitrides, SiC and diamond, and their differences were worse than predicting none (1.04 against 0.54 J/m²). The dipole is unchecked. Where two metals' barriers were calculated to differ by 0.65 eV or more, the measured difference was typically a third of that, so a ranking of metals is the calculation's, and may not hold in real contacts. The 25 electron barriers that were calculated at 0.6 eV or less, with 1.5 eV or more for holes, were 0.5 eV too low on average. About a fifth of the library was added after this comparison: most of its magnets, ordered alloys and semimetals, every crystal of over 24 atoms, and those with Pr, Nd or a noble gas. Eleven electron barriers with those metals, seven of them Cr's, were then 0.77 eV off, or 0.43 without Cr on BN, which was 2.2 eV too low. Three more were stopped unfinished.", "properties": {"electron barrier": {"bar": "missed, with an error in a change of substrate of 0.63 eV, against a bar of 0.40 and 1.31 for predicting no change", "least_change_taken_as_resolved": "0.65 eV"}, "hole barrier": {"bar": "missed, with an error in a change of substrate of 0.80 eV, against a bar of 0.40 and 1.71 for predicting no change", "least_change_taken_as_resolved": "0.8 eV"}}, "failed": {"a barrier's change between two metals on one substrate": "an error of 0.44 eV, against a bar of 0.40 and 0.38 for predicting no change", "work of separation": "an error in a change of 1.04 J/m², against a bar of 0.45 and 0.54 for predicting no change"}}, "known_limit": "Against measurements of liquid metals on crystals with a gap, this method's works of separation did worse than predicting no change. They are those of ideal, clean faces, and can be many times the measured ones, above all on diamond, SiC and nitrides.", "warnings": ["Nothing tests how far the two crystals would react in time, or whether this interface could be grown. Other faces, endings or oxygen contents can give very different values."], "caution": "Some of these results are doubtful; see the notes after them.", "substrate": {"formula": "PbTi3O7", "space_group": "P2_1/m", "lattice_lengths_A": [6.585, 3.808, 10.722], "face": "(100)", "cells_in_the_ending": 1, "outer_planes_before_relaxing": "PbO, O at 1.0 Å, TiO₂ at 1.6 Å, Ti at 2.0 Å (the cut goes through a plane of Pb₂O, and leaves it partly filled, with PbO)", "on_the_relaxed_bare_face": "each element's outermost atom lies at a depth of 0.0 Å for Pb, 0.3 Å for O and 1.8 Å for Ti", "hse06_gap_eV": 3.29, "r2scan_rvv10_gap_without_spin_orbit_coupling_eV": 2.32, "spin_orbit_coupling_included": true, "bare_ionisation_energy_eV": 5.73, "bare_electron_affinity_eV": 2.44}, "film": {"formula": "TaSb2", "space_group": "C2/m", "lattice_lengths_A": [10.245, 3.672, 8.328], "face": "(001)", "cells_in_the_ending": 1, "outer_planes_before_relaxing": "Ta, Sb at 0.6 Å, Sb at 2.2 Å, Ta at 2.7 Å", "on_the_relaxed_bare_face": "each element's outermost atom lies at a depth of 0.0 Å for Sb and 0.1 Å for Ta", "note": "The lattice lengths are the unstrained crystal's, and the bare levels the strained film's.", "bare_work_function_eV": 3.81}, "fit": "2 cells of TaSb₂(001) on 1 of PbTi₃O₇(100), with [010] along [010], in 40.8 Å² and 90 atoms; the film is strained by +4.7% and +3.7% in the plane and −3.5% along its normal", "values": {"electron_barrier_eV": 0.47, "hole_barrier_eV": 2.81, "work_of_separation_J_per_m2": 1.68, "shortest_distance_across_A": 1.93, "interface_dipole_eV": 0.9}, "standard_errors": {"electron_barrier_eV": 0.2, "hole_barrier_eV": 0.2, "interface_dipole_eV": 0.2}, "definitions": {"electron_barrier_eV": "The substrate's conduction edge less the Fermi level.", "hole_barrier_eV": "The Fermi level less the substrate's valence edge.", "work_of_separation_J_per_m2": "The energy to part the interface into two relaxed slabs, with the film still strained.", "shortest_distance_across_A": "The shortest distance between an atom of the substrate and one of the film.", "interface_dipole_eV": "How far joining raises the film's levels against the substrate's, from where a common vacuum level puts them.", "standard_errors": "Rough allowances for tied endings, a field in a slab, charge in r²SCAN's bands or a semimetal's gap on the k-mesh. They aren't statistical, and leave out the method's own error."}, "search": ["the learned potential PET-MAD, with D3's dispersion, relaxed 48 placings of 3 pairs of endings, and has a work of separation of 1.98 J/m² for this one", "PbTi₃O₇ ends, before relaxing and in one cell of its face, in PbO, O at 1.0 Å, TiO₂ at 1.6 Å, Ti at 2.0 Å (the cut goes through a plane of Pb₂O, and leaves it partly filled, with PbO)", "TaSb₂ ends, before relaxing and in one cell of its face, in Ta, Sb at 0.6 Å, Sb at 2.2 Å, Ta at 2.7 Å"], "other_endings": ["in the same DFT with TaSb₂ ending in Sb, Ta at 2.0 Å, Sb at 2.5 Å, which ranks 0.77 J/m² behind: electron barrier 1.24 eV, hole barrier 2.05 eV, dipole +0.98 eV and work of separation 0.67 J/m², with a bare work function of 4.66 eV for TaSb₂ and Sb–O nearest across (its joined cell's furthest atom, of Sb, moved 1.45 Å; less sure, for a rearranged joined cell and a rearranged bare slab)"], "bonding": "shortest distance across 1.93 Å (Ta–O, the film's atom first); contacts within 1.17 times their covalent radii and 0.7 Å of both atoms' shortest: Ta–O 4.9 per nm² at 1.93–1.97 Å, Sb–Pb 4.9 per nm² at 3.02 Å", "structure": {"cell_A": [[3.808, 0.0, 0.0], [0.0, 10.722, 0.0], [0.0, 0.0, 48.0]], "symbols": "Pb O O O Ti O Ti O O Ti O O Ti O O Ti O Ti O O O Pb Pb O O O Ti O Ti O O Ti O O Ti O O Ti O Ti O O O Pb Pb O O O Ti O Ti O O Ti O O Ti O O Ti O Ti O O O Pb Sb Sb Ta Sb Sb Ta Sb Sb Ta Sb Sb Ta Sb Sb Ta Sb Sb Ta Sb Sb Ta Sb Sb Ta", "substrate_atoms": 66, "positions_from_the_learned_potential_A": [[2.68, 4.62, 7.4], [1.06, 6.36, 7.74], [0.9, 3.63, 8.4], [2.85, 0.63, 8.96], [2.87, 9.65, 9.21], [0.97, 9.14, 8.84], [0.98, 7.16, 9.29], [2.88, 7.55, 9.66], [0.95, 5.49, 10.28], [0.92, 3.53, 10.23], [2.83, 3.2, 10.37], [0.94, 1.58, 10.72], [2.84, 1.29, 10.86], [2.86, 9.93, 11.04], [0.96, 7.81, 11.59], [2.87, 8.14, 11.91], [2.86, 6.2, 12.24], [0.96, 5.78, 12.22], [0.94, 3.97, 12.25], [2.85, 1.45, 12.72], [2.86, 8.66, 13.58], [0.95, 0.26, 13.83], [2.86, 3.49, 13.92], [0.95, 5.81, 14.16], [0.95, 2.31, 14.96], [2.86, 10.49, 15.5], [2.86, 8.67, 15.52], [0.95, 8.26, 15.54], [0.95, 6.25, 15.87], [2.86, 6.67, 16.2], [0.95, 4.53, 16.7], [0.95, 2.54, 16.8], [2.86, 2.22, 16.96], [0.95, 0.59, 17.3], [2.86, 0.27, 17.47], [2.86, 9.01, 17.56], [0.95, 6.86, 18.07], [2.86, 7.28, 18.39], [2.86, 5.27, 18.72], [0.95, 4.86, 18.74], [0.95, 3.04, 18.76], [2.86, 0.5, 19.31], [2.86, 7.72, 20.1], [0.95, 10.04, 20.34], [2.86, 2.55, 20.43], [0.95, 4.88, 20.68], [0.95, 1.41, 21.5], [2.85, 9.57, 21.96], [2.86, 7.75, 22.01], [0.95, 7.29, 22.05], [0.95, 5.37, 22.38], [2.86, 5.71, 22.72], [0.96, 3.57, 23.55], [0.95, 1.62, 23.25], [2.86, 1.44, 23.57], [0.95, 10.48, 23.78], [2.86, 10.09, 23.95], [2.86, 8.12, 23.99], [0.96, 6.06, 24.72], [2.86, 6.53, 25.01], [2.86, 4.58, 25.53], [0.96, 4.13, 25.34], [0.96, 2.74, 26.55], [2.85, 10.24, 25.7], [2.86, 7.23, 26.64], [0.95, 9.7, 26.93], [2.85, 1.15, 40.6], [0.94, 9.7, 40.05], [2.85, 10.63, 38.01], [2.85, 7.56, 37.55], [0.95, 9.88, 35.96], [2.85, 1.49, 35.44], [2.85, 7.79, 33.5], [2.85, 10.62, 33.03], [0.95, 0.86, 31.12], [0.94, 8.46, 30.53], [2.85, 0.27, 29.04], [2.85, 7.53, 28.58], [0.94, 6.51, 40.6], [2.85, 4.34, 40.05], [0.95, 5.27, 38.01], [0.95, 2.2, 37.55], [2.85, 4.52, 35.96], [0.95, 6.85, 35.44], [0.95, 2.43, 33.5], [0.95, 5.25, 33.03], [2.85, 6.14, 31.08], [2.85, 3.16, 30.52], [0.95, 5.38, 28.93], [0.95, 2.39, 28.45]], "relaxed_positions_A": [[2.68, 4.62, 7.4], [1.06, 6.36, 7.74], [0.9, 3.63, 8.4], [2.85, 0.63, 8.96], [2.87, 9.65, 9.21], [0.97, 9.14, 8.84], [0.98, 7.16, 9.29], [2.88, 7.55, 9.66], [0.95, 5.49, 10.28], [0.92, 3.53, 10.23], [2.83, 3.2, 10.37], [0.94, 1.58, 10.72], [2.84, 1.29, 10.86], [2.86, 9.93, 11.04], [0.96, 7.81, 11.59], [2.87, 8.14, 11.91], [2.86, 6.2, 12.24], [0.96, 5.78, 12.22], [0.94, 3.97, 12.25], [2.85, 1.45, 12.72], [2.86, 8.66, 13.58], [0.95, 0.26, 13.83], [2.86, 3.49, 13.92], [0.95, 5.81, 14.16], [0.95, 2.31, 14.96], [2.86, 10.49, 15.5], [2.86, 8.67, 15.52], [0.95, 8.26, 15.54], [0.95, 6.25, 15.87], [2.86, 6.67, 16.2], [0.95, 4.53, 16.7], [0.95, 2.54, 16.8], [2.86, 2.22, 16.96], [0.95, 0.59, 17.3], [2.86, 0.27, 17.47], [2.86, 9.01, 17.56], [0.95, 6.86, 18.07], [2.86, 7.28, 18.39], [2.86, 5.27, 18.72], [0.95, 4.86, 18.74], [0.95, 3.04, 18.76], [2.86, 0.5, 19.31], [2.86, 7.72, 20.1], [0.95, 10.04, 20.34], [2.86, 2.55, 20.43], [0.95, 4.88, 20.68], [0.95, 1.41, 21.48], [2.86, 9.58, 21.95], [2.86, 7.76, 22.03], [0.95, 7.3, 22.06], [0.95, 5.37, 22.4], [2.86, 5.72, 22.73], [0.95, 3.58, 23.52], [0.95, 1.62, 23.24], [2.86, 1.44, 23.54], [0.95, 10.5, 23.8], [2.86, 10.09, 23.97], [2.86, 8.14, 23.98], [0.95, 6.04, 24.66], [2.86, 6.5, 24.98], [2.86, 4.55, 25.53], [0.95, 4.11, 25.34], [0.95, 2.64, 26.44], [2.86, 10.26, 25.71], [2.86, 7.18, 26.6], [0.95, 9.91, 27.01], [2.85, 1.19, 40.58], [0.95, 9.74, 40.03], [2.86, 10.67, 37.99], [2.85, 7.61, 37.53], [0.95, 9.92, 35.94], [2.86, 1.53, 35.41], [2.86, 7.83, 33.48], [2.86, 10.66, 33.01], [0.95, 0.9, 31.11], [0.95, 8.44, 30.58], [2.86, 0.12, 29.16], [2.86, 7.76, 28.48], [0.95, 6.55, 40.58], [2.85, 4.38, 40.03], [0.95, 5.31, 37.99], [0.95, 2.24, 37.53], [2.86, 4.56, 35.94], [0.95, 6.89, 35.41], [0.95, 2.47, 33.48], [0.95, 5.3, 33.01], [2.86, 6.22, 30.96], [2.86, 3.12, 30.32], [0.95, 5.56, 28.82], [0.95, 2.11, 28.29]], "largest_force_eV_per_A": 0.038}, "notes_on_the_results": {"warnings": ["PbTi₃O₇'s bare levels, and so the dipole, are those of its partly filled plane, and may be far from a real surface's. So may the line-up, where the crystals hardly bond.", "The Fermi level has reached r²SCAN's own conduction band, whose carriers hold it back, so the barriers are less sure. The edges are read just behind the relaxed atoms.", "TaSb₂ has few states at its Fermi level, which its faces, strain or doping can therefore move, and it's calculated without spin–orbit coupling.", "The joined cell has rearranged, moving an atom of O in PbTi₃O₇ by 1.3 Å, and another search could end elsewhere.", "The crystals have begun to react or mix, and the values include that. These atoms have lost at least half of their shortest bonds to their own crystal, and are bonded to the other: 1 O of PbTi₃O₇ (from Ti to Ta)."]}, "run_times": ["structure search with the learned potential PET-MAD and D3 (90 atoms): 217 s on 16 vCPUs (AMD EPYC).", "r²SCAN+rVV10 potentials and edges of a bulk crystal in our DFT code (22 atoms): 18 s on 16 vCPUs (AMD EPYC).", "HSE06 band edges of a bulk crystal in our DFT code (22 atoms): 10 s on 60 vCPUs (AMD EPYC).", "r²SCAN+rVV10 relaxation of a slab in our DFT code, 5 runs (24 to 90 atoms): 28 to 318 s each on 16 vCPUs (AMD EPYC, Intel Xeon).", "r²SCAN+rVV10 single point of a slab in our DFT code, 2 runs (90 atoms): 293 to 303 s each on 60 vCPUs (Intel Xeon).", "r²SCAN+rVV10 single point of a slab in our DFT code, 3 runs (24 to 66 atoms): 60 to 184 s each on 16 vCPUs (AMD EPYC)."]}